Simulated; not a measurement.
{"property": "wetting of a surface by a metal: the energies of its first pseudomorphic layers", "metal": "Nb", "substrate": "Ir(111)", "series": ["Whole layers on Ir(111), by the metal", "Whole layers of Nb, by the substrate"], "slab": "The slab was cut from the bulk crystal, and its lowest 2 atoms are held. Its cell has 8 atoms.", "method": "Plane-wave PAW DFT, with a dipole correction, a 18×18 k-mesh and 0.15 eV of Gaussian smearing, from which the energies are extrapolated to none. r²SCAN+rVV10 (cutoff 570 eV) chose the structures. PBEsol (420 eV), rev-vdW-DF2 (420 eV) and RPBE (420 eV) relaxed those again wherever they give a value, with no wider search. Each of these has its own lattice constant. In the DFT code each final energy had a search for lower electronic states with collinear spins, which doesn't try every magnetic order. There is no spin–orbit, zero-point or thermal term, and no vibrations were calculated. The free atom is in each method's lowest state, which needn't be the real atom's.", "search": "Each layer has one atom in the face's smallest cell. It was relaxed from each deep hollow of the best stack so far. Each method then relaxed the best again from a shifted start with no symmetry, while the other places may be saddles. The buried layer began as the first, with its atom and the substrate's top one swapped. The face's smallest cell allows nothing with a longer period, such as a slightly denser or looser layer, a dislocation, a ripple, or an alloy or antiferromagnetic order within a layer, any of which could lie lower. The clean face is unreconstructed too, which favours wetting where the real one reconstructs.", "definitions": "A layer's energy is the best stack's with it less the best without it, for each atom, over the unstrained bulk metal. If the first is negative, a whole layer is lower than large islands on this bare surface, so the metal wets it in equilibrium. If it's positive, this pseudomorphic layer alone doesn't wet.", "known_errors": "This method missed our own mark against measurements. In r²SCAN+rVV10 the first layer's sign gave the observed growth in 29 of 35 pairs, and wrongly said 'wets' in 1 and 'does not wet' in 5, while guessing that metals alone are wetted gets 29. Most of the latter misses are cobalt's. Real growth needn't be in equilibrium, and no nitride or carbide was among those pairs. On twelve of their own faces, metals' layers, which should be zero, were within 0.04 eV of it (about 1% of their cohesive energies). The smallest cell can hold a layer that isn't stable. Growing a stack layer by layer can miss a lower one. ", "doubts": ["Some of these results are doubtful; see the notes after them."], "layers'_energies_over_the_bulk_metal_eV": {"layer 1": {"r²SCAN+rVV10": -0.19, "PBEsol": -0.17, "rev-vdW-DF2": -0.17, "RPBE": -0.09}, "layer 2": {"r²SCAN+rVV10": 0.22, "PBEsol": 0.2, "rev-vdW-DF2": 0.18, "RPBE": 0.2}, "layer 3": {"r²SCAN+rVV10": 0.4, "PBEsol": 0.37, "rev-vdW-DF2": 0.36, "RPBE": 0.37}}, "agreement_on_the_sign": {"layer 1": "all 4 methods agree", "layer 2": "all 4 methods agree", "layer 3": "all 4 methods agree"}, "first_layer's_change_of_the_surface_energy_J_per_m2": {"r²SCAN+rVV10": -0.48, "PBEsol": -0.42, "rev-vdW-DF2": -0.42, "RPBE": -0.21}, "first_layer's_binding_against_free_atoms_eV": {"r²SCAN+rVV10": 6.95, "PBEsol": 7.87, "rev-vdW-DF2": 7.51, "RPBE": 6.47}, "first_layer_buried_under_the_substrate's_top_layer_over_lying_on_it_eV": {"r²SCAN+rVV10": -0.86, "PBEsol": -0.81, "rev-vdW-DF2": -0.85, "RPBE": -0.9}, "free_atom's_unpaired_electrons": {"r²SCAN+rVV10": 5.0, "PBEsol": 5.0, "rev-vdW-DF2": 5.0, "RPBE": 5.0}, "bulk_metal_cohesive_energy_eV": {"r²SCAN+rVV10": 6.76, "PBEsol": 7.7, "rev-vdW-DF2": 7.34, "RPBE": 6.39}, "in_r²SCAN+rVV10": {"surface_cell_ang": [[2.711, 0.0], [1.356, 2.348]], "bulk_metal": "bcc, with a = 3.294 Å", "principal_strains_of_the_layers_percent": {"against its own bcc (110)": [0.8, -17.7], "against fcc (111) at the same volume per atom": [-7.6, -7.6]}, "clean_slab": {"work_function_eV": 5.63}, "with 1 layer": {"neighbours_beneath_from_the_first_layer_up": ["3 Ir at 2.75 Å, and straight above Ir at a depth of 4.52 Å"], "top_layer's_other_places_over_this_one_eV": {"3 Ir at 2.76 Å, and straight above Ir at a depth of 6.75 Å": 0.05}, "bader_charges_from_the_first_layer_up_e": [0.42], "Hirshfeld_moments_from_the_first_layer_up_muB": [0.17], "top_layer's_d_band_centre_within_-10_to_8_eV_of_the_Fermi_level_eV": 0.8, "work_function_eV": 5.24, "atoms_ang": ["Ir 1.356 0.783 2.000", "Ir 2.711 1.565 4.214", "Ir 0.000 0.000 6.408", "Ir 1.356 0.783 8.630", "Ir 2.711 1.565 10.844", "Ir 0.000 0.000 13.058", "Ir 1.356 0.783 15.257", "Ir 2.711 1.565 17.525", "Nb 5.422 3.130 19.780"]}, "with 2 layers": {"neighbours_beneath_from_the_first_layer_up": ["1 Ir at 2.75 Å and 2 Ir at 2.77 Å, and straight above Ir at a depth of 4.54 Å", "2 Nb at 2.92 Å and 1 Nb at 3.41 Å"], "top_layer's_other_places_over_this_one_eV": {"3 Nb at 3.08 Å, and straight above Ir at a depth of 9.41 Å": 0.07}, "bader_charges_from_the_first_layer_up_e": [0.49, -0.05], "Hirshfeld_moments_from_the_first_layer_up_muB": [0.0, 0.0], "top_layer's_d_band_centre_within_-10_to_8_eV_of_the_Fermi_level_eV": 0.87, "work_function_eV": 5.27, "atoms_ang": ["Ir 1.356 0.783 2.000", "Ir 2.711 1.565 4.214", "Ir -0.002 0.003 6.408", "Ir 1.351 0.789 8.629", "Ir 2.705 1.575 10.844", "Ir -0.008 0.012 13.054", "Ir 1.345 0.795 15.258", "Ir 2.687 1.571 17.521", "Nb 5.416 3.149 19.801", "Nb 7.343 4.263 22.383"]}, "with 3 layers": {"neighbours_beneath_from_the_first_layer_up": ["3 Ir at 2.77 Å, and straight above Ir at a depth of 4.54 Å", "2 Nb at 2.96 Å", "2 Nb at 2.92 Å, and straight above Nb at a depth of 5.21 Å"], "top_layer's_other_places_over_this_one_eV": {"1 Nb at 2.92 Å and 1 Nb at 2.94 Å": 0.01}, "bader_charges_from_the_first_layer_up_e": [0.46, 0.01, -0.03], "Hirshfeld_moments_from_the_first_layer_up_muB": [0.0, 0.0, 0.0], "top_layer's_d_band_centre_within_-10_to_8_eV_of_the_Fermi_level_eV": 0.83, "work_function_eV": 5.28, "atoms_ang": ["Ir 1.356 0.783 2.000", "Ir 2.711 1.565 4.214", "Ir -0.002 0.000 6.408", "Ir 1.351 0.782 8.629", "Ir 2.705 1.565 10.844", "Ir -0.009 0.000 13.055", "Ir 1.346 0.782 15.260", "Ir 2.710 1.558 17.519", "Nb 5.417 3.125 19.801", "Nb 6.173 4.251 22.429", "Nb 9.605 5.398 25.013"]}, "with the buried layer": {"top_atoms_ang": ["Ir -0.001 0.000 13.040", "Ir 1.354 0.782 15.312", "Nb 2.711 1.565 17.631", "Ir 5.422 3.131 19.830"]}}, "notes_on_the_results": {"doubts": ["The program questioned the state or energy of the free atom in PBEsol (fractionally_occupied_shell) and the free atom in rev-vdW-DF2 (fractionally_occupied_shell)."]}, "run_times": ["r²SCAN+rVV10 relaxation of a bulk metal in the DFT code, 2 runs (1 atoms): 12 to 14 s each on 8 vCPUs (AMD EPYC).", "r²SCAN+rVV10 relaxation of a clean slab (8 atoms): 131 s on 16 vCPUs (AMD EPYC).", "r²SCAN+rVV10 relaxation of whole layers, with the search for lower states, in the DFT code, 11 runs (9 to 11 atoms): 285 to 1,092 s each on 8 vCPUs (AMD EPYC).", "r²SCAN+rVV10 relaxation of whole layers from a shifted start, with no symmetry, in the DFT code, 4 runs (9 to 11 atoms): 60 to 292 s each on 8 vCPUs (AMD EPYC).", "PBEsol relaxation of a bulk metal in the DFT code, 2 runs (1 atoms): 8 s each on 8 vCPUs (AMD EPYC).", "PBEsol relaxation of a clean slab (8 atoms): 6 s on 16 vCPUs (AMD EPYC).", "PBEsol relaxation of whole layers, with the search for lower states, in the DFT code, 4 runs (9 to 11 atoms): 85 to 172 s each on 8 vCPUs (AMD EPYC).", "PBEsol relaxation of whole layers from a shifted start, with no symmetry, in the DFT code, 4 runs (9 to 11 atoms): 38 to 72 s each on 8 vCPUs (AMD EPYC).", "rev-vdW-DF2 relaxation of a bulk metal in the DFT code, 2 runs (1 atoms): 7 to 9 s each on 8 vCPUs (AMD EPYC).", "rev-vdW-DF2 relaxation of a clean slab (8 atoms): 7 s on 16 vCPUs (AMD EPYC).", "rev-vdW-DF2 relaxation of whole layers, with the search for lower states, in the DFT code, 4 runs (9 to 11 atoms): 105 to 218 s each on 8 vCPUs (AMD EPYC).", "rev-vdW-DF2 relaxation of whole layers from a shifted start, with no symmetry, in the DFT code, 4 runs (9 to 11 atoms): 40 to 130 s each on 8 vCPUs (AMD EPYC).", "RPBE relaxation of a bulk metal in the DFT code, 2 runs (1 atoms): 8 to 9 s each on 8 vCPUs (AMD EPYC).", "RPBE relaxation of a clean slab (8 atoms): 6 s on 16 vCPUs (AMD EPYC).", "RPBE relaxation of whole layers, with the search for lower states, in the DFT code, 4 runs (9 to 11 atoms): 98 to 274 s each on 8 vCPUs (AMD EPYC).", "RPBE relaxation of whole layers from a shifted start, with no symmetry, in the DFT code, 4 runs (9 to 11 atoms): 33 to 99 s each on 8 vCPUs (AMD EPYC).", "r²SCAN+rVV10 single point of a clean slab, with the search for lower states, in the DFT code (8 atoms): 125 s on 16 vCPUs (AMD EPYC).", "r²SCAN+rVV10 states of a free atom in the DFT code (1 atoms): 95 s on 8 vCPUs (AMD EPYC).", "PBEsol single point of a clean slab, with the search for lower states, in the DFT code (8 atoms): 41 s on 16 vCPUs (AMD EPYC).", "PBEsol states of a free atom in the DFT code (1 atoms): 28 s on 8 vCPUs (AMD EPYC).", "rev-vdW-DF2 single point of a clean slab, with the search for lower states, in the DFT code (8 atoms): 41 s on 16 vCPUs (AMD EPYC).", "rev-vdW-DF2 states of a free atom in the DFT code (1 atoms): 267 s on 8 vCPUs (AMD EPYC).", "RPBE single point of a clean slab, with the search for lower states, in the DFT code (8 atoms): 38 s on 16 vCPUs (AMD EPYC).", "RPBE states of a free atom in the DFT code (1 atoms): 17 s on 8 vCPUs (AMD EPYC)."]}